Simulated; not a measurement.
{"material": "P6₃/mmc Cr₂AlC(0001) on Pnma YScO₃(110)", "family": "metals on semiconductors and insulators", "design": {"substrate": "YScO3", "film": "Cr2AlC", "fit": 1}, "method": "One abrupt interface between two stoichiometric slabs in vacuum, at 0 K, with the film strained to the substrate. Indices are on the axes of each space group's standard setting. Each crystal was relaxed beforehand in r²SCAN+rVV10 in VASP. The learned potential PET-MAD ranked its faces and endings, and with D3 chose the arrangement, and but for magnetic metals and some other magnets set the film's thinning and inner displacements and each slab's far face, which DFT holds as they are. r²SCAN+rVV10 in our DFT code (PAW, 480 eV, dipole correction) relaxed up to 6 Å on each side of the interface, and the same atoms of each slab alone, for up to three pairs of endings. The values are those of the pair with the highest work of separation less the cost of its two cuts, which is the potential's less what the bare slabs gain in DFT. Band edges are those of the unstrained bulk crystals in HSE06, plus any spin–orbit shift from r²SCAN in VASP, lined up by the atoms' potentials in each slab's middle, and followed to the interface along any field there.", "check_against_measurements": {"summary": "The barriers were compared with published measurements on 249 pairs, whatever face was measured and with a pair's two barriers related by its measured gap, and were 0.45 eV off for electrons and 0.53 for holes (root mean square), with the largest misses on wide gaps. Their differences between two substrates under one metal beat predicting none, though for electrons only narrowly without the gaps of over 5 eV, but those between two metals on one substrate didn't: they were 0.44 eV off against 0.38, though 70% of those measured at 0.2 eV or more had the right sign. The works were compared with those of 62 pairs, mostly from liquid drops on ceramics or glass and then raised by 28% (the median by which the solid metals' calculated surface energies exceed their liquids' measured surface tensions), and were 0.76 J/m² too high on average, most of all on nitrides, SiC and diamond, and their differences were worse than predicting none (1.04 against 0.54 J/m²). The dipole is unchecked. Where two metals' barriers were calculated to differ by 0.65 eV or more, the measured difference was typically a third of that, so a ranking of metals is the calculation's, and may not hold in real contacts. The 25 electron barriers that were calculated at 0.6 eV or less, with 1.5 eV or more for holes, were 0.5 eV too low on average. About a fifth of the library was added after this comparison: most of its magnets, ordered alloys and semimetals, every crystal of over 24 atoms, and those with Pr, Nd or a noble gas. Eleven electron barriers with those metals, seven of them Cr's, were then 0.77 eV off, or 0.43 without Cr on BN, which was 2.2 eV too low. Three more were stopped unfinished.", "properties": {"electron barrier": {"bar": "missed, with an error in a change of substrate of 0.63 eV, against a bar of 0.40 and 1.31 for predicting no change", "least_change_taken_as_resolved": "0.65 eV"}, "hole barrier": {"bar": "missed, with an error in a change of substrate of 0.80 eV, against a bar of 0.40 and 1.71 for predicting no change", "least_change_taken_as_resolved": "0.8 eV"}}, "failed": {"a barrier's change between two metals on one substrate": "an error of 0.44 eV, against a bar of 0.40 and 0.38 for predicting no change", "work of separation": "an error in a change of 1.04 J/m², against a bar of 0.45 and 0.54 for predicting no change"}}, "known_limit": "Against measurements of liquid metals on crystals with a gap, this method's works of separation did worse than predicting no change. They are those of ideal, clean faces, and can be many times the measured ones, above all on diamond, SiC and nitrides.", "warnings": ["Cr₂AlC is taken to have no magnetic order, and so has no spin here, whether or not r²SCAN would give it a moment.", "Nothing tests how far the two crystals would react in time, or whether this interface could be grown. Other faces, endings or oxygen contents can give very different values."], "caution": "Some of these results are doubtful; see the notes after them.", "substrate": {"formula": "YScO3", "space_group": "Pnma", "lattice_lengths_A": [5.715, 7.888, 5.417], "face": "(110)", "cells_in_the_ending": 1, "outer_planes_before_relaxing": "Y, O₂ at 0.5 Å, O at 0.9 Å, Sc₂ at 1.5 Å (the cut goes through a plane of YO₃, and leaves it partly filled, with O₂)", "on_the_relaxed_bare_face": "each element's outermost atom lies at a depth of 0.0 Å for Y, 0.1 Å for O and 1.2 Å for Sc", "hse06_gap_eV": 6.3, "r2scan_rvv10_gap_without_spin_orbit_coupling_eV": 5.03, "spin_orbit_coupling_included": true, "bare_ionisation_energy_eV": 5.85, "bare_electron_affinity_eV": -0.45}, "film": {"formula": "Cr2AlC", "space_group": "P6_3/mmc", "lattice_lengths_A": [2.824, 2.824, 12.603], "face": "(0001)", "cells_in_the_ending": 1, "outer_planes_before_relaxing": "Cr, C at 1.1 Å, Cr at 2.1 Å", "on_the_relaxed_bare_face": "each element's outermost atom lies at a depth of 0.0 Å for Cr, 1.0 Å for C and 4.2 Å for Al", "note": "The lattice lengths are the unstrained crystal's, and the bare levels the strained film's.", "bare_work_function_eV": 4.79}, "fit": "8 cells of Cr₂AlC(0001) on 1 of YScO₃(110), with [11-20] along [001], in 52.8 Å² and 144 atoms; the film is strained by −0.4% and −4.1% in the plane and +1.1% along its normal", "values": {"electron_barrier_eV": 2.59, "hole_barrier_eV": 3.71, "work_of_separation_J_per_m2": 1.84, "shortest_distance_across_A": 1.99, "interface_dipole_eV": 2.65}, "standard_errors": {"work_of_separation_J_per_m2": 0.04, "electron_barrier_eV": 0.12, "hole_barrier_eV": 0.12, "interface_dipole_eV": 0.75, "shortest_distance_across_A": 0.01}, "definitions": {"electron_barrier_eV": "The substrate's conduction edge less the Fermi level.", "hole_barrier_eV": "The Fermi level less the substrate's valence edge.", "work_of_separation_J_per_m2": "The energy to part the interface into two relaxed slabs, with the film still strained.", "shortest_distance_across_A": "The shortest distance between an atom of the substrate and one of the film.", "interface_dipole_eV": "How far joining raises the film's levels against the substrate's, from where a common vacuum level puts them.", "standard_errors": "Rough allowances for tied endings, a field in a slab, charge in r²SCAN's bands or a semimetal's gap on the k-mesh. They aren't statistical, and leave out the method's own error."}, "search": ["the learned potential PET-MAD, with D3's dispersion, relaxed 64 placings of 4 pairs of endings, and has a work of separation of 1.70 J/m² for this one", "YScO₃ ends, before relaxing and in one cell of its face, in Y, O₂ at 0.5 Å, O at 0.9 Å, Sc₂ at 1.5 Å (the cut goes through a plane of YO₃, and leaves it partly filled, with O₂)", "Cr₂AlC ends, before relaxing and in one cell of its face, in Cr, C at 1.1 Å, Cr at 2.1 Å"], "other_endings": ["in the same DFT with YScO₃ ending in O₂, YO at 0.7 Å, Sc₂ at 1.4 Å, YO at 2.1 Å (the cut goes through a plane of YO₃, and leaves it partly filled, with O₂), which ranks 0.02 J/m² behind: electron barrier 2.36 eV, hole barrier 3.95 eV, dipole +1.16 eV and work of separation 1.93 J/m², with a bare ionisation energy of 7.58 eV for YScO₃ and Cr–O nearest across (its joined cell's furthest atom, of O, moved 0.61 Å)", "in the same DFT with Cr₂AlC ending in Al, Cr at 2.1 Å, which ranks 0.34 J/m² behind: electron barrier 2.31 eV, hole barrier 3.99 eV, dipole +2.63 eV and work of separation 1.46 J/m², with a bare work function of 4.49 eV for Cr₂AlC and Al–O nearest across (its joined cell's furthest atom, of Y, moved 1.03 Å)", "another pair of endings ties with the first, in this ranking or in the potential's alone, so its values could have come first"], "bonding": "shortest distance across 1.99 Å (Cr–O, the film's atom first); contacts within 1.17 times their covalent radii and 0.7 Å of both atoms' shortest: Cr–O 9.5 per nm² at 1.99–2.11 Å, Cr–Y 1.9 per nm² at 2.65 Å, Cr–Sc 3.8 per nm² at 2.86–3.28 Å", "structure": {"cell_A": [[5.417, 0.0, 0.0], [0.0, 9.741, 0.0], [0.0, 0.0, 44.8]], "symbols": "Y O O O Sc Sc O Y O O O O Y O Sc Sc O Y O O O O Y O Sc Sc O Y O O O O Y O Sc Sc O Y O O O O Y O Sc Sc O Y O O O O Y O Sc Sc O Y O O O O Y O Sc Sc O Y O O O O Y O Sc Sc O O O Y Al Cr C Cr Al Cr C Cr Al Cr C Cr Al Cr C Cr Al Cr C Cr Al Cr C Cr Al Cr C Cr Al Cr C Cr Al Cr C Cr Al Cr C Cr Al Cr C Cr Al Cr C Cr Al Cr C Cr Al Cr C Cr Al Cr C Cr Al Cr C Cr", "substrate_atoms": 80, "positions_from_the_learned_potential_A": [[5.35, 0.51, 7.0], [0.87, 8.28, 7.08], [3.27, 0.29, 7.16], [4.7, 2.63, 7.5], [2.88, 2.09, 8.16], [0.09, 6.87, 8.19], [1.1, 0.92, 8.75], [2.49, 8.78, 8.87], [2.05, 3.75, 8.95], [4.57, 5.41, 9.28], [1.66, 6.72, 9.33], [4.66, 8.28, 9.39], [5.42, 3.35, 9.48], [3.74, 1.37, 9.82], [5.42, 0.3, 10.47], [2.77, 5.18, 10.25], [1.65, 8.97, 10.97], [0.11, 6.92, 11.25], [0.69, 2.08, 11.29], [3.75, 3.74, 11.47], [1.1, 4.94, 11.58], [3.41, 6.6, 11.78], [2.81, 1.74, 11.84], [4.37, 9.48, 12.11], [2.71, 8.38, 12.67], [0.0, 3.51, 12.67], [1.03, 7.31, 13.25], [2.61, 5.32, 13.53], [2.01, 0.43, 13.56], [4.39, 2.05, 13.78], [1.68, 3.3, 13.87], [4.71, 4.92, 14.09], [5.31, 0.02, 14.12], [3.73, 7.78, 14.4], [0.0, 6.71, 14.98], [2.71, 1.84, 14.98], [1.68, 5.63, 15.56], [0.1, 3.65, 15.85], [0.7, 8.49, 15.88], [3.73, 0.37, 16.09], [1.03, 1.62, 16.19], [3.41, 3.24, 16.41], [2.81, 8.09, 16.44], [4.39, 6.11, 16.72], [2.71, 5.03, 17.3], [0.0, 0.16, 17.3], [1.03, 3.95, 17.88], [2.61, 1.97, 18.16], [2.01, 6.82, 18.19], [4.39, 8.44, 18.41], [1.68, 9.68, 18.5], [4.71, 1.56, 18.72], [5.31, 6.41, 18.75], [3.73, 4.43, 19.03], [0.0, 3.35, 19.61], [2.71, 8.22, 19.61], [1.62, 2.24, 20.19], [0.14, 0.25, 20.48], [0.71, 5.12, 20.59], [3.83, 6.78, 20.72], [1.09, 8.03, 20.9], [3.41, 9.64, 20.94], [2.84, 4.84, 21.11], [4.33, 2.86, 21.27], [2.78, 1.66, 21.71], [0.04, 6.56, 22.07], [1.17, 0.71, 22.59], [2.61, 8.43, 22.78], [2.11, 3.39, 23.08], [4.41, 5.03, 23.11], [1.9, 6.31, 23.02], [4.71, 8.05, 23.25], [5.32, 3.02, 23.21], [3.95, 1.06, 23.32], [5.32, 9.59, 24.37], [2.83, 5.13, 24.36], [1.86, 9.2, 24.84], [0.3, 1.93, 25.09], [3.27, 3.47, 25.7], [2.41, 1.62, 24.69], [3.17, 5.1, 37.8], [4.52, 4.29, 35.63], [3.17, 3.46, 34.54], [3.17, 5.08, 33.44], [4.53, 4.26, 31.34], [3.17, 5.13, 29.29], [3.19, 3.52, 28.35], [4.45, 4.28, 27.07], [1.82, 7.53, 37.8], [3.17, 6.72, 35.63], [1.81, 5.9, 34.54], [1.82, 7.51, 33.44], [3.16, 6.7, 31.33], [1.8, 7.53, 29.21], [1.81, 5.91, 28.12], [3.18, 6.69, 27.06], [0.46, 5.1, 37.8], [1.82, 4.29, 35.63], [0.46, 3.46, 34.54], [0.46, 5.08, 33.44], [1.81, 4.25, 31.33], [0.47, 5.08, 29.23], [0.47, 3.48, 28.1], [1.92, 4.27, 27.08], [4.52, 7.53, 37.8], [0.46, 6.72, 35.63], [4.52, 5.9, 34.54], [4.52, 7.51, 33.44], [0.46, 6.7, 31.33], [4.53, 7.53, 29.22], [4.53, 5.91, 28.15], [0.44, 6.68, 27.03], [3.17, 0.23, 37.8], [4.52, 9.16, 35.63], [3.17, 8.33, 34.54], [3.17, 0.21, 33.44], [4.52, 9.13, 31.32], [3.13, 0.2, 29.21], [3.14, 8.33, 28.1], [4.5, 9.14, 27.09], [1.82, 2.66, 37.8], [3.17, 1.85, 35.63], [1.81, 1.03, 34.54], [1.82, 2.64, 33.44], [3.17, 1.81, 31.33], [1.78, 2.62, 29.26], [1.8, 1.01, 28.04], [3.21, 2.0, 27.2], [0.46, 0.23, 37.8], [1.82, 9.16, 35.63], [0.46, 8.33, 34.54], [0.46, 0.21, 33.44], [1.81, 9.12, 31.33], [0.49, 0.2, 29.2], [0.47, 8.33, 28.05], [1.83, 9.09, 26.84], [4.52, 2.66, 37.8], [0.46, 1.85, 35.63], [4.52, 1.03, 34.54], [4.52, 2.64, 33.44], [0.47, 1.81, 31.34], [4.58, 2.63, 29.3], [4.53, 1.01, 28.14], [0.42, 1.86, 27.0]], "relaxed_positions_A": [[5.35, 0.51, 7.0], [0.87, 8.28, 7.08], [3.27, 0.29, 7.16], [4.7, 2.63, 7.5], [2.88, 2.09, 8.16], [0.09, 6.87, 8.19], [1.1, 0.92, 8.75], [2.49, 8.78, 8.87], [2.05, 3.75, 8.95], [4.57, 5.41, 9.28], [1.66, 6.72, 9.33], [4.66, 8.28, 9.39], [5.42, 3.35, 9.48], [3.74, 1.37, 9.82], [5.42, 0.3, 10.47], [2.77, 5.18, 10.25], [1.65, 8.97, 10.97], [0.11, 6.92, 11.25], [0.69, 2.08, 11.29], [3.75, 3.74, 11.47], [1.1, 4.94, 11.58], [3.41, 6.6, 11.78], [2.81, 1.74, 11.84], [4.37, 9.48, 12.11], [2.71, 8.38, 12.67], [0.0, 3.51, 12.67], [1.03, 7.31, 13.25], [2.61, 5.32, 13.53], [2.01, 0.43, 13.56], [4.39, 2.05, 13.78], [1.68, 3.3, 13.87], [4.71, 4.92, 14.09], [5.31, 0.02, 14.12], [3.73, 7.78, 14.4], [0.0, 6.71, 14.98], [2.71, 1.84, 14.98], [1.68, 5.63, 15.56], [0.1, 3.65, 15.85], [0.7, 8.49, 15.88], [3.73, 0.37, 16.09], [1.03, 1.62, 16.19], [3.41, 3.24, 16.41], [2.81, 8.09, 16.44], [4.39, 6.11, 16.72], [2.71, 5.03, 17.3], [0.0, 0.16, 17.3], [1.03, 3.95, 17.88], [2.61, 1.97, 18.16], [2.01, 6.82, 18.19], [4.39, 8.44, 18.41], [1.68, 9.68, 18.5], [4.71, 1.56, 18.72], [5.31, 6.41, 18.75], [3.73, 4.43, 19.03], [0.0, 3.35, 19.61], [2.71, 8.22, 19.61], [1.62, 2.24, 20.18], [0.13, 0.25, 20.51], [0.72, 5.11, 20.57], [3.84, 6.78, 20.71], [1.08, 8.02, 20.88], [3.4, 9.64, 20.93], [2.85, 4.84, 21.11], [4.33, 2.84, 21.26], [2.76, 1.66, 21.72], [0.04, 6.56, 22.09], [1.14, 0.72, 22.58], [2.63, 8.44, 22.81], [2.12, 3.39, 23.08], [4.41, 5.0, 23.07], [1.92, 6.3, 22.99], [4.72, 8.04, 23.26], [5.33, 2.98, 23.21], [3.93, 1.02, 23.32], [5.33, 9.58, 24.42], [2.83, 5.08, 24.3], [1.86, 9.18, 24.86], [0.31, 1.89, 25.06], [3.26, 3.5, 25.69], [2.42, 1.61, 24.72], [3.18, 5.16, 37.8], [4.53, 4.35, 35.62], [3.18, 3.53, 34.54], [3.18, 5.14, 33.43], [4.54, 4.31, 31.34], [3.17, 5.2, 29.27], [3.19, 3.56, 28.34], [4.44, 4.31, 27.1], [1.82, 7.59, 37.8], [3.18, 6.78, 35.62], [1.82, 5.96, 34.54], [1.82, 7.57, 33.43], [3.17, 6.76, 31.35], [1.8, 7.56, 29.22], [1.82, 5.96, 28.06], [3.21, 6.79, 27.07], [0.47, 5.16, 37.8], [1.82, 4.35, 35.62], [0.47, 3.53, 34.54], [0.47, 5.14, 33.43], [1.82, 4.3, 31.34], [0.49, 5.15, 29.19], [0.48, 3.53, 28.07], [1.94, 4.3, 27.09], [4.53, 7.59, 37.8], [0.47, 6.78, 35.62], [4.53, 5.96, 34.54], [4.53, 7.57, 33.43], [0.47, 6.73, 31.33], [4.54, 7.57, 29.23], [4.54, 5.95, 28.11], [0.43, 6.81, 27.04], [3.18, 0.29, 37.8], [4.53, 9.22, 35.62], [3.18, 8.4, 34.54], [3.18, 0.27, 33.43], [4.53, 9.17, 31.33], [3.15, 0.27, 29.23], [3.14, 8.39, 28.15], [4.5, 9.16, 27.12], [1.82, 2.72, 37.8], [3.18, 1.91, 35.62], [1.82, 1.09, 34.54], [1.82, 2.7, 33.43], [3.18, 1.86, 31.34], [1.78, 2.69, 29.26], [1.82, 1.07, 28.06], [3.21, 2.04, 27.21], [0.47, 0.29, 37.8], [1.82, 9.22, 35.62], [0.47, 8.4, 34.54], [0.47, 0.27, 33.43], [1.82, 9.16, 31.33], [0.49, 0.27, 29.21], [0.49, 8.4, 28.09], [1.84, 9.17, 26.95], [4.53, 2.72, 37.8], [0.47, 1.91, 35.62], [4.53, 1.09, 34.54], [4.53, 2.7, 33.43], [0.48, 1.85, 31.36], [4.59, 2.7, 29.29], [4.54, 1.06, 28.14], [0.44, 1.9, 27.05]], "largest_force_eV_per_A": 0.025}, "notes_on_the_results": {"warnings": ["YScO₃'s bare levels, and so the dipole, are those of its partly filled plane, and may be far from a real surface's. So may the line-up, where the crystals hardly bond."]}, "run_times": ["structure search with the learned potential PET-MAD and D3 (144 atoms): 292 s on 16 vCPUs (AMD EPYC).", "r²SCAN+rVV10 potentials and edges of a bulk crystal in our DFT code (20 atoms): 13 s on 16 vCPUs (AMD EPYC).", "HSE06 band edges of a bulk crystal in our DFT code (20 atoms): 14 s on 60 vCPUs (AMD EPYC).", "r²SCAN+rVV10 relaxation of a slab in our DFT code, 7 runs (64 to 144 atoms): 53 to 702 s each on 16 vCPUs (AMD EPYC, Intel Xeon).", "r²SCAN+rVV10 single point of a slab in our DFT code, 7 runs (64 to 144 atoms): 70 to 639 s each on 16 vCPUs (AMD EPYC, Intel Xeon)."]}